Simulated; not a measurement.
{"formula": "Zr2AtCl5", "space_group": "Amm2", "property": "band gap", "method": {"name": "HSE06, without phonons or spin–orbit coupling, but for the values that name the coupling", "program": "dft", "known_error": "In our tests on 27 semiconductors to which it gave under 1 eV, HSE06 missed the measured gap by 0.2 eV on average."}, "notes": ["HSE06's band edges were sought on its k-mesh, at points where the ground state's bands lie at or near their edges, and where its own levels pointed to a narrower gap. So a place that symmetry doesn't fix is usually taken from those bands, and is only rough.", "The change that spin–orbit coupling makes to the gap is from HSE06 made self-consistent with it.", "Coordinates of k are in the reciprocal axes of the conventional cell.", "The remaining notes are on the crystal's structure and ground state.", "Nearly all the compounds of At from which the hull is built are copies of like elements' compounds, so a missing competing phase is likelier than usual.", "Spin–orbit coupling, left out unless a result names it, is strong in At. In our r²SCAN tests it raised four astatides' formation energies by 0.2 eV per At atom, lowered KAtF₄'s by as much, and narrowed the astatides' gaps by up to 0.9 eV."], "structure": {"cell": {"a": 6.124, "b": 11.11, "c": 7.008}, "sites": [["Zr", "4c", 0.2613, 0, 0], ["At", "2a", 0, 0, 0.3601], ["Cl", "2b", 0.5, 0, 0.7016], ["Cl", "4d", 0, 0.1543, 0.8505], ["Cl", "4e", 0.5, 0.167, 0.1298]], "relaxed_in": "r²SCAN+rVV10", "starting_structure": "a guess, made by putting other elements into another crystal's structure, with its cell estimated from like compounds, by learned potentials and a fit to DFT's volumes"}, "values": {"band_gap_eV": 0.83, "gap_type": "indirect", "valence_top_at": "zone-boundary point k = (0.5, 0.5, 0.5)", "conduction_bottom_at": "zone-boundary point k = (0.5, 0, 0)", "least_direct_gap_eV": 0.91, "least_direct_gap_at": "near k = (0.5, 0.08, 0.56)", "band_gap_with_spin_orbit_eV": 0.82, "least_direct_gap_with_spin_orbit_eV": 0.89}, "ground_state": {"method": "r²SCAN+rVV10", "program": "dft", "energy_above_hull_meV_per_atom": 18, "band_gap_eV": 0.3, "band_gap_with_spin_orbit_eV": 0.28, "magnetic_order": "none"}, "notes_on_the_results": {"notes": ["The coupling changes the ground state's gap by at most a third, and on average narrows its direct gaps by under a third of the least one, so the bands are taken not to be inverted by it."]}, "run_times": {"this_property": ["HSE06 single point with band energies, 8 runs (8 atoms): from 29 s (64 k-points, bands at 1 k-point) to 77 s (36 k-points, bands at 9 k-points) on 16 vCPUs (Intel Xeon), summing to 6.0 min.", "HSE06+SOC single point (8 atoms, 48 k-points): 6.4 min on 16 vCPUs (Intel Xeon).", "HSE06+SOC single point with band energies, 5 runs (8 atoms, 48 k-points): from 26 min (bands at 7 k-points) to 88 min (bands at 11 k-points) on 16 vCPUs, summing to 4.9 h.", "Together these used 81 vCPU-hours."]}}